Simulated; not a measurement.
{"material": "Pa-3 MgTe₂(100) on P-3m1 GeSb₄Te₇(0001)", "family": "junctions of semiconductors and insulators", "design": {"substrate": "GeSb4Te7", "film": "MgTe2", "fit": 1}, "method": "Our DFT code. r²SCAN+rVV10 with PAW at 480 eV and a dipole correction, on two stoichiometric slabs that meet at one interface, in vacuum. A metal's slab is about 12 Å thick, and another's about 18 to 22 Å, or less in the densest crystals. The learned potential PET-MAD, with D3, thins the strained film, relaxes each slab's far face, and searches the placings of a few stored endings. It moves a magnetic metal, and some other magnets, only as a whole, and those thin as a usual metal does. For up to three pairs of endings, DFT then relaxes up to 6 Å on each side of the interface, with the rest of the film rigid, and the same atoms of each slab alone. The values are those of the pair with the highest work of separation less the cost of its two cuts, which is the potential's less what the bare slabs gain in DFT. Band edges are the unstrained bulk crystals' in HSE06, plus spin–orbit shifts from r²SCAN in VASP where an element is as heavy as Cu (in a magnet, only with Se, Br, Te or I). They are lined up by the atoms' potentials in each slab's middle, and followed to the interface along any field there. Where a metal's carriers enter r²SCAN's own bands, they are read just behind the relaxed atoms. The crystals were relaxed once beforehand in VASP's r²SCAN+rVV10, and PET-MAD ranked their faces.", "check_against_measurements": {"summary": "The valence offsets were compared with published measurements on 103 pairs, whatever face was measured, and the conduction offsets on 40, many of them derived from measured gaps. They were 0.91 and 0.93 eV off (root mean square). Half of the valence offsets were within 0.38 eV, but 19 missed by over 1 eV, and the worst by 3.9 eV. Sorted afterwards, those with a face that is said to be made neutral by a partly filled plane, or with a warning of a field, did no better than predicting no change, and those with a gap of over 6 eV were about 1.2 eV off. The work and the dipole are unchecked. About a fifth of the library was added after this comparison: most of its magnets, ordered alloys and semimetals, every crystal of over 24 atoms, and those with Pr, Nd or a noble gas.", "properties": {"valence offset": {"bar": "missed, with a mean error in a change of 0.92 eV, against a bar of 0.35 and 1.76 for predicting no change", "least_change_taken_as_resolved": "0.95 eV"}, "conduction offset": {"bar": "missed, with a mean error in a change of 0.70 eV, against a bar of 0.35 and 1.42 for predicting no change", "least_change_taken_as_resolved": "0.95 eV"}}}, "no_result": "The band edges of bulk GeSb₄Te₇ couldn't be calculated, so no DFT was run on the interface. The electrons did not reach self-consistency.", "run_times": ["r²SCAN+rVV10 potentials and edges of a bulk crystal in our DFT code, 2 runs (12 atoms): 6 to 17 s each on 16 vCPUs (AMD EPYC).", "HSE06 band edges of a bulk crystal in our DFT code, 2 runs (12 atoms): 18 to 36 s each on 16 vCPUs (AMD EPYC).", "structure search with the learned potential PET-MAD and D3 (246 atoms): 565 s on 16 vCPUs (AMD EPYC)."]}